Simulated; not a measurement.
{"formula": "LiCa2IO6", "space_group": "P2_1/c", "property": "band gap", "method": {"name": "HSE06, without phonons or spin–orbit coupling, but for the values that name the coupling", "program": "dft", "known_error": "In our tests on crystals other than halides to which it gave 4 to 6 eV, HSE06 missed 14 measured band gaps by 0.4 eV on average, nearly always too narrow, and 28 edges of absorption by as much, either way."}, "notes": ["The change that spin–orbit coupling makes to the gap is from HSE06 made self-consistent with it.", "Coordinates of k are in the reciprocal axes of the conventional cell."], "values": {"band_gap_eV": 5.02, "gap_type": "indirect", "valence_top_at": "zone-boundary point k = (0.5, 0, 0)", "conduction_bottom_at": "Γ", "least_direct_gap_eV": 5.21, "least_direct_gap_at": "Γ", "band_gap_with_spin_orbit_eV": 5.03, "least_direct_gap_with_spin_orbit_eV": 5.22}, "structure": {"cell": {"a": 5.436, "b": 5.614, "c": 9.365, "beta": 124.93}, "sites": [["Li", "2a", 0, 0, 0], ["Ca", "4e", 0.2346, 0.0556, 0.7477], ["I", "2d", 0.5, 0, 0.5], ["O", "4e", 0.1767, 0.1861, 0.4574], ["O", "4e", 0.268, 0.7234, 0.4489], ["O", "4e", 0.3559, 0.0318, 0.2648]], "relaxed_in": "r²SCAN", "starting_structure": "a guess, made by putting other elements into another crystal's structure, and relaxing or resizing it with learned potentials"}, "ground_state": {"method": "r²SCAN", "program": "dft", "energy_above_hull_meV_per_atom": 0, "band_gap_eV": 3.85, "band_gap_with_spin_orbit_eV": 3.86, "magnetic_order": "none"}, "run_times": {"this_property": ["HSE06 single point with band energies, 2 runs (20 atoms): 9 s (18 k-points, bands at 1 k-point) and 14 s (24 k-points, bands at 5 k-points) on 16 vCPUs (AMD EPYC).", "HSE06+SOC single point with band energies (20 atoms, 18 k-points, bands at 1 k-point): 84 s on 16 vCPUs (AMD EPYC).", "Together these used 29 vCPU-minutes."]}}